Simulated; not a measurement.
{"formula": "RaSr2(PO4)2", "space_group": "R-3m", "property": "effective masses", "method": {"name": "r²SCAN without spin–orbit coupling or phonons, as the bare bands' conductivity masses, averaged over each edge's carriers at 300 K", "program": "The DFT code and BoltzTraP2 26.3.1"}, "notes": ["A carrier's mass is the harmonic mean over directions.", "The distance to the next band is the least at one k-point, among the states within 0.1 eV of the edge.", "Spin–orbit coupling on its heavy atoms can change the masses markedly.", "Coordinates of k are in the reciprocal axes of the conventional cell.", "The remaining notes are on the crystal's structure and ground state.", "Nearly all the compounds of Ra from which the hull is built are copies of like elements' compounds, so a missing competing phase is likelier than usual.", "The gap in r²SCAN is typically 20 to 30% too narrow, by our tests."], "caution": "Some of these results are doubtful; see the notes after them.", "structure": {"cell": {"a": 5.481, "c": 20.539}, "sites": [["Ra", "3a", 0, 0, 0], ["Sr", "6c", 0, 0, 0.2082], ["P", "6c", 0, 0, 0.412], ["O", "6c", 0, 0, 0.3369], ["O", "18h", 0.1531, 0.8469, 0.562]], "relaxed_in": "r²SCAN", "starting_structure": "a guess, made by putting other elements into another crystal's structure, with its cell estimated from like compounds, by learned potentials and a fit to DFT's volumes"}, "values": {"electron_mass_mₑ": 0.48, "electron_masses_by_direction_mₑ": {"in the ab plane": 0.47, "along c": 0.5}, "electron_density_of_states_mass_mₑ": 0.47, "effective_density_of_conduction_states_at_300_K_per_cm3": 8e+18, "conduction_bottom_at": "Γ", "distance_to_the_next_conduction_band_eV": 0.35, "hole_mass_mₑ": 4.5, "hole_masses_by_direction_mₑ": {"in the ab plane": 3.5, "along c": 12}, "hole_density_of_states_mass_mₑ": 12, "effective_density_of_valence_states_at_300_K_per_cm3": 1.1e+21, "valence_top_at": "near k = (0.38, 0.25, 0.4)", "distance_to_the_next_valence_band_eV": 0.15}, "ground_state": {"method": "r²SCAN", "program": "dft", "energy_above_hull_meV_per_atom": 29, "magnetic_order": "none"}, "notes_on_the_results": {"on_the_method": {"known_error": "We have no test on bands as narrow as its holes', whose masses depend strongly on the functional, and whose real carriers often hop as small polarons, while in our tests the electrons' masses of 12 semiconductors were 8% off HSE06's."}}, "run_times": {"this_property": ["r²SCAN single point with band energies, 3 runs (13 atoms, 108 k-points): from 10 s (bands at 1 k-point) to 26 s (bands at 40 k-points) on 4 vCPUs (Intel Xeon), summing to 52 s.", "r²SCAN single point with band energies, 4 runs (13 atoms, 108 k-points): from 8 s (bands at 320 k-points) to 11 s (bands at 163 k-points) on 16 vCPUs, summing to 37 s.", "BoltzTraP2, band interpolation and Boltzmann transport (13 atoms, 7 bands, 442 irreducible k-points): 22 s on 4 vCPUs (AMD EPYC).", "Together these used 15 vCPU-minutes."]}}